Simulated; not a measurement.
{"formula": "CrPd2Pt5", "space_group": "I4/mmm", "property": "Bader charges", "method": {"name": "r²SCAN, with Bader's analysis of the density", "program": "our DFT code", "known_error": "In our tests on over 100 crystals, our DFT code's and VASP's mean charges of an element differed by 0.01 e in the median, and by about 0.3 e at most, in perchlorates, where our DFT code's match a calculation with all the electrons."}, "notes": ["A Bader charge is not an oxidation state: in a salt it's usually smaller, and in an alloy it also counts how the atoms share the space.", "Our own script averages the atoms' charges, and gives any maximum of the density on a bond between two like atoms of a non-metal or metalloid to those atoms.", "Electrons between the atoms, as in an electride, count as an atom's unless the density has a maximum there.", "The values leave out spin–orbit coupling.", "The remaining notes are on the crystal's structure and ground state.", "r²SCAN can give a metal moments that are too large, or that the real one lacks, and can choose the wrong order."], "caution": "The crystal's structure or ground state is in some doubt; see the notes after the results.", "values": {"mean_charges_e": {"Cr": 1.22, "Pd": 0.09, "Pt": -0.28}, "mean_basin_volumes_Å3": {"Cr": 9.2, "Pd": 14.3, "Pt": 16.4}}, "structure": {"cell": {"a": 3.91, "c": 15.649}, "sites": [["Cr", "2a", 0, 0, 0], ["Pd", "4e", 0, 0, 0.2527], ["Pt", "2b", 0, 0, 0.5], ["Pt", "8g", 0, 0.5, 0.1213]], "relaxed_in": "r²SCAN", "starting_structure": "a guess, made by putting other elements into another crystal's structure, and relaxing or resizing it with learned potentials"}, "ground_state": {"method": "r²SCAN", "program": "our DFT code", "energy_above_hull_meV_per_atom": 0, "magnetic_order": "antiferromagnetic", "kind_of_order_is_decided_in_this_method": false}, "notes_on_the_results": {"notes": ["The remaining notes are on the crystal's structure and ground state.", "The magnetic order is undecided, since the lowest states are too close to rank with confidence."]}, "run_times": {"this_property": ["Our DFT code, r²SCAN single point with Bader charges (16 atoms, 400 k-points, spin-polarised): 94 s on 16 vCPUs (AMD EPYC)."]}}